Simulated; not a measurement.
{"series": "Pairs of Be on a site of Ga with a defect on a site of N in wurtzite GaN, at the charge 0", "what_changes": "the partner", "about": "These values are gathered from the members' own records, and the series may have further members that aren't given here. A pair of members is compared in the methods that have both. The methods disagree on it if two put it in opposite orders, each by more than any stated margin, and it's otherwise too close to tell if one is within that margin. Signs are counted likewise. A percentage is null where the mean size is within the margin. Agreement between methods doesn't show that they're right.", "quantities": [{"quantity": "the relaxation volume, in Å³", "methods_and_checks": ["Plane-wave PAW DFT, from supercells' stresses, with each method on its own lattice. Against measurements, and as a share of their mean size, HSE06 missed the volumes of 12 dopants in Si, Ge, GaAs and diamond by 20% on average, the pressure shifts of 16 levels in Si, Ge, GaAs and InP by 19%, and the traceless dipoles of 6 defects in Si and diamond by 26%, with every clear sign right. Most of those levels' shifts are largely the band's own. No other host was checked, and so no oxide or nitride."], "members": [{"member": "As on a site of N", "HSE06": 8.6, "DD-r²SCAN": 8.7, "r²SCAN": 8.7}, {"member": "O on a site of N", "HSE06": -5.9, "DD-r²SCAN": -5.8, "r²SCAN": -6.1}, {"member": "P on a site of N", "HSE06": 6.0, "DD-r²SCAN": 6.2, "r²SCAN": 6.1}, {"member": "S on a site of N", "HSE06": 4.4, "DD-r²SCAN": 4.6, "r²SCAN": 4.5}, {"member": "a vacancy of N", "HSE06": -8.2, "DD-r²SCAN": -8.0, "r²SCAN": -8.3}], "agreement": {"margin": 0.7, "all methods": {"on_each_member's_sign": {"agree": 5, "disagree": 0}, "on_each_pair's_order": {"agree": 10, "disagree": 0}}, "DD-r²SCAN against HSE06": {"on_each_member's_sign": {"agree": 5, "disagree": 0}, "on_each_pair's_order": {"agree": 10, "disagree": 0}, "mean_difference": 0.16, "mean_absolute_difference_as_percent_of_the_mean_size": 2.4, "mean_absolute_difference_in_changes_between_members_as_percent_of_their_mean_size": 0.7}, "r²SCAN against HSE06": {"on_each_member's_sign": {"agree": 5, "disagree": 0}, "on_each_pair's_order": {"agree": 10, "disagree": 0}, "mean_difference": 0.0, "mean_absolute_difference_as_percent_of_the_mean_size": 1.8, "mean_absolute_difference_in_changes_between_members_as_percent_of_their_mean_size": 1.8}}}]}